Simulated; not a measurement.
{"series": "Selective deposition: Ru(cymene)(chd) [(1,3-cyclohexadiene)(p-cymene)ruthenium] on a layer of SiMe₂(NMe₂)₂ [bis(dimethylamino)dimethylsilane] on each surface", "what_changes": "the surface", "about": "These values are gathered from the members' own records, and the series may have further members that aren't given here. A pair of members is compared in the methods that have both. The methods disagree on it if two put it in opposite orders, each by more than any stated margin, and it's otherwise too close to tell if one is within that margin. Signs are counted likewise. A percentage is null where the mean size is within the margin. Agreement between methods doesn't show that they're right.", "quantities": [{"quantity": "the whole precursor's adsorption energy on the full layer, in eV", "methods_and_checks": ["Plane-wave PAW DFT on slabs in the DFT code. Learned potentials proposed the structures, r²SCAN+rVV10 converged them, and any other method is a single point on those. Energies have no zero-point terms. Each member has the fastest of its searched reactions, by transition-state theory at 250 °C and 10 Pa, so the sort can change along the series. A product can fall back until its by-product leaves, or until a further step uses it up, which is assumed to take a second. An H atom that splits off an arriving molecule on a metal is assumed not to return. The layer is one packing in a small periodic cell, on an ideal slab, and a missing molecule repeats in every cell. A real layer has a range of gaps, and boundaries and dirt, and can spread aside to make room. A co-reactant can also change it, as by hydrolysing a silane's remaining ligands. So these numbers don't say whether a real film grows. No barrier in a layer has been checked against a measurement. Forty cases on layers were searched again, from another seed and with twice the effort. In r²SCAN+rVV10, 76 bound states moved by 0.06 eV on average (5% of the binding), and three were lower by 0.2 to 0.9 eV. 126 reactions' tops moved by 0.15 eV (13% of their mean distance from the gas's level): 12 were lower by 0.2 to 1.3 eV, and 14 higher by 0.2 to 1.0. So the fastest rate at 250 °C moved over a hundredfold on 17 of 75 faces. Both searches share their potentials and their rules for sites, and can miss the same path. These are calculated steps on ideal slabs, and no forecast of whether or where a film grows, even where the methods agree. A rule that we built on such steps called 22 of 50 published cases of selective deposition rightly (44%), where always saying “no selectivity” gets 25."], "members": [{"member": "bare Ru(0001)", "r²SCAN+rVV10": -0.78, "rev-vdW-DF2": -0.64, "optB88-vdW": -0.96}, {"member": "bare TiN(100)", "r²SCAN+rVV10": -0.84, "rev-vdW-DF2": -0.7, "optB88-vdW": -1.02}, {"member": "methylated amorphous SiO₂ (a model of SiOCH), with 2.8 Si–CH₃ and 1.4 OH per nm²", "r²SCAN+rVV10": -0.84, "rev-vdW-DF2": -0.77, "optB88-vdW": -1.13, "HSE06-D3(BJ)": -0.94, "ωB97M-V": -0.98}]}, {"quantity": "the energy of the fastest reaction's top on the full layer, from the reactants, in eV", "methods_and_checks": ["Plane-wave PAW DFT on slabs in the DFT code. Learned potentials proposed the structures, r²SCAN+rVV10 converged them, and any other method is a single point on those. Energies have no zero-point terms. Each member has the fastest of its searched reactions, by transition-state theory at 250 °C and 10 Pa, so the sort can change along the series. A product can fall back until its by-product leaves, or until a further step uses it up, which is assumed to take a second. An H atom that splits off an arriving molecule on a metal is assumed not to return. The layer is one packing in a small periodic cell, on an ideal slab, and a missing molecule repeats in every cell. A real layer has a range of gaps, and boundaries and dirt, and can spread aside to make room. A co-reactant can also change it, as by hydrolysing a silane's remaining ligands. So these numbers don't say whether a real film grows. No barrier in a layer has been checked against a measurement. Forty cases on layers were searched again, from another seed and with twice the effort. In r²SCAN+rVV10, 76 bound states moved by 0.06 eV on average (5% of the binding), and three were lower by 0.2 to 0.9 eV. 126 reactions' tops moved by 0.15 eV (13% of their mean distance from the gas's level): 12 were lower by 0.2 to 1.3 eV, and 14 higher by 0.2 to 1.0. So the fastest rate at 250 °C moved over a hundredfold on 17 of 75 faces. Both searches share their potentials and their rules for sites, and can miss the same path. These are calculated steps on ideal slabs, and no forecast of whether or where a film grows, even where the methods agree. A rule that we built on such steps called 22 of 50 published cases of selective deposition rightly (44%), where always saying “no selectivity” gets 25."], "members": [{"member": "bare Ru(0001)", "note": "Ru(cymene)(chd) → C₁₆H₂₁Ru* + H*, by C–H scission. Somewhere on its path inhibitors have moved across the face, with no barrier calculated for that.", "r²SCAN+rVV10": 1.32, "rev-vdW-DF2": 1.64, "optB88-vdW": 1.35}, {"member": "bare TiN(100)", "note": "Ru(cymene)(chd) → Ru(cymene)* + chd*. Somewhere on its path other bonds changed too, or an inhibitor was pushed up.", "r²SCAN+rVV10": 1.35, "rev-vdW-DF2": 1.69, "optB88-vdW": 1.21}, {"member": "methylated amorphous SiO₂ (a model of SiOCH), with 2.8 Si–CH₃ and 1.4 OH per nm²", "note": "O–H* + Ru(cymene)(chd) → O–Ru(cymene)(chd·H)*. Its top is a constrained structure, and no saddle.", "r²SCAN+rVV10": 1.04, "rev-vdW-DF2": 1.14, "optB88-vdW": 0.65, "HSE06-D3(BJ)": 1.11, "ωB97M-V": 1.04}]}, {"quantity": "the whole precursor's adsorption energy on the layer with one molecule missing, in eV", "methods_and_checks": ["Plane-wave PAW DFT on slabs in the DFT code. Learned potentials proposed the structures, r²SCAN+rVV10 converged them, and any other method is a single point on those. Energies have no zero-point terms. Each member has the fastest of its searched reactions, by transition-state theory at 250 °C and 10 Pa, so the sort can change along the series. A product can fall back until its by-product leaves, or until a further step uses it up, which is assumed to take a second. An H atom that splits off an arriving molecule on a metal is assumed not to return. The layer is one packing in a small periodic cell, on an ideal slab, and a missing molecule repeats in every cell. A real layer has a range of gaps, and boundaries and dirt, and can spread aside to make room. A co-reactant can also change it, as by hydrolysing a silane's remaining ligands. So these numbers don't say whether a real film grows. No barrier in a layer has been checked against a measurement. Forty cases on layers were searched again, from another seed and with twice the effort. In r²SCAN+rVV10, 76 bound states moved by 0.06 eV on average (5% of the binding), and three were lower by 0.2 to 0.9 eV. 126 reactions' tops moved by 0.15 eV (13% of their mean distance from the gas's level): 12 were lower by 0.2 to 1.3 eV, and 14 higher by 0.2 to 1.0. So the fastest rate at 250 °C moved over a hundredfold on 17 of 75 faces. Both searches share their potentials and their rules for sites, and can miss the same path. These are calculated steps on ideal slabs, and no forecast of whether or where a film grows, even where the methods agree. A rule that we built on such steps called 22 of 50 published cases of selective deposition rightly (44%), where always saying “no selectivity” gets 25."], "members": [{"member": "bare Ru(0001)", "note": "It binds more strongly beyond a barrier to its entry.", "r²SCAN+rVV10": -1.44, "rev-vdW-DF2": -1.21, "optB88-vdW": -1.59}, {"member": "bare TiN(100)", "r²SCAN+rVV10": -1.36, "rev-vdW-DF2": -1.13, "optB88-vdW": -1.49}]}, {"quantity": "the energy of the fastest reaction's top on the layer with one molecule missing, from the reactants, in eV", "methods_and_checks": ["Plane-wave PAW DFT on slabs in the DFT code. Learned potentials proposed the structures, r²SCAN+rVV10 converged them, and any other method is a single point on those. Energies have no zero-point terms. Each member has the fastest of its searched reactions, by transition-state theory at 250 °C and 10 Pa, so the sort can change along the series. A product can fall back until its by-product leaves, or until a further step uses it up, which is assumed to take a second. An H atom that splits off an arriving molecule on a metal is assumed not to return. The layer is one packing in a small periodic cell, on an ideal slab, and a missing molecule repeats in every cell. A real layer has a range of gaps, and boundaries and dirt, and can spread aside to make room. A co-reactant can also change it, as by hydrolysing a silane's remaining ligands. So these numbers don't say whether a real film grows. No barrier in a layer has been checked against a measurement. Forty cases on layers were searched again, from another seed and with twice the effort. In r²SCAN+rVV10, 76 bound states moved by 0.06 eV on average (5% of the binding), and three were lower by 0.2 to 0.9 eV. 126 reactions' tops moved by 0.15 eV (13% of their mean distance from the gas's level): 12 were lower by 0.2 to 1.3 eV, and 14 higher by 0.2 to 1.0. So the fastest rate at 250 °C moved over a hundredfold on 17 of 75 faces. Both searches share their potentials and their rules for sites, and can miss the same path. These are calculated steps on ideal slabs, and no forecast of whether or where a film grows, even where the methods agree. A rule that we built on such steps called 22 of 50 published cases of selective deposition rightly (44%), where always saying “no selectivity” gets 25."], "members": [{"member": "bare Ru(0001)", "note": "Ru(cymene)(chd) → C₁₆H₂₁Ru* + H*, by C–H scission. Its top is a constrained structure, and no saddle.", "r²SCAN+rVV10": -0.37, "rev-vdW-DF2": -0.01, "optB88-vdW": -0.18}, {"member": "bare TiN(100)", "note": "Ru(cymene)(chd) → Ru(cymene)* + chd*.", "r²SCAN+rVV10": -0.09, "rev-vdW-DF2": 0.14, "optB88-vdW": -0.43}]}]}